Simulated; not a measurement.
{"property": "segregation of a dopant, solute or vacancy to a planar fault", "host": "CdSe", "host_structure": "wurtzite", "fault": "I2 stacking fault on (0 0 0 1)", "guest": "Fe on a site of Cd, at a charge of +1", "series": ["Guests on sites of Cd at the I2 stacking fault on (0 0 0 1) in wurtzite CdSe"], "definition": "A segregation energy is that of the cell with the guest at a site, less that with it at the reference, 13.7 Å from the fault's middle. A negative one means that the fault binds the guest. The cell has a uniform background of opposite charge, and no free carriers. The record is for this charge alone, which needn't be the stable one. The fault is polar: in r²SCAN an electron's potential energy steps by −0.054 eV across it, as the height rises towards the cation face. So a positive guest lies 0.054 eV higher anywhere above the fault, until free carriers screen the step. Its energies are shifted to count from the crystal on the other side, with the repeated cell's own field taken out. Every method takes r²SCAN's step, so they agree more than they otherwise would.", "method": "r²SCAN, with plane waves and PAW, in a fixed periodic cell of 192 sites, in which the faults lie 28 Å apart and the guest 15.0 Å from its images. The learned potential PET-MAD, which knows no charge, relaxed 20 starts, with the guest or its neighbours pushed off each site. r²SCAN relaxed every atom, from each ideal site, shaken and without symmetry. The plane waves faded out smoothly about a cutoff of 510 eV, with Gaussian smearing of 0.01 eV, and energies are taken to zero width. The k-mesh was 2×2×1, shifted off Γ. The DFT code's search for lower electronic states ran on each final structure, and included magnetic ones. HSE06 and PBEsol repeated the main sites as single points on r²SCAN's structures, at 390 and 390 eV. The structures were scaled by 0.992 for PBEsol, which brings the pure host to that functional's own volume. There is no spin–orbit coupling, and no vibration or temperature. Neighbours are listed out to 3.24 Å, or to 1.22 times the nearest one's distance if that is more.", "known_errors": "No segregation energy has been checked against a measurement. Wider or longer cells moved ten guests' energies by 0.003 eV (3%) on average, and at most by 0.019. A search with about three times the starts, and harder shakes, changed one of 32 cases drawn at random by over 0.01 eV: an interstitial H, by 0.08. None of those guests had a lone pair.", "segregation_energy_on_the_site_nearest_the_fault's_middle_eV": {"r2SCAN": 0.027, "HSE06": 0.03, "PBEsol": 0.03}, "agreement": "The methods agree on the sign. They span 0.003, or 10% of their mean size.", "lowest_site_near_the_fault": {"height_ang": -3.1, "segregation_energy_eV": {"r2SCAN": 0.007, "HSE06": 0.006, "PBEsol": 0.012}}, "sites": [{"height_ang": 0.44, "segregation_energy_eV": {"r2SCAN": 0.027, "HSE06": 0.03, "PBEsol": 0.03}, "r2SCAN": {"without_the_guest": {"stacking": "cubic", "neighbours_ang": "4 Se at 2.657", "bader_charge_e": 0.82}, "neighbours_ang": "4 Se at 2.434", "move_off_the_site_ang": 0.0, "bader_charge_e": 1.14, "moment_muB": 3.79, "gap_on_a_mesh_that_misses_the_band_edges_eV": 0.82}}, {"height_ang": -3.1, "segregation_energy_eV": {"r2SCAN": 0.007, "HSE06": 0.006, "PBEsol": 0.012}, "r2SCAN": {"without_the_guest": {"stacking": "cubic", "neighbours_ang": "4 Se at 2.656", "bader_charge_e": 0.82}, "neighbours_ang": "4 Se at 2.434", "move_off_the_site_ang": 0.0, "bader_charge_e": 1.14, "moment_muB": 3.79, "gap_on_a_mesh_that_misses_the_band_edges_eV": 0.83}}, {"height_ang": 3.98, "segregation_energy_eV": {"r2SCAN": 0.045}, "r2SCAN": {"without_the_guest": {"stacking": "hexagonal", "neighbours_ang": "4 Se at 2.658", "bader_charge_e": 0.82}, "neighbours_ang": "1 Se at 2.430, 3 Se at 2.437", "move_off_the_site_ang": 0.01, "bader_charge_e": 1.14, "moment_muB": 3.79, "gap_on_a_mesh_that_misses_the_band_edges_eV": 0.81}}, {"height_ang": 11.06, "segregation_energy_eV": {"r2SCAN": 0.054}, "r2SCAN": {"without_the_guest": {"stacking": "hexagonal", "neighbours_ang": "4 Se at 2.657", "bader_charge_e": 0.83}, "neighbours_ang": "1 Se at 2.430, 3 Se at 2.437", "move_off_the_site_ang": 0.0, "bader_charge_e": 1.14, "moment_muB": 3.79, "gap_on_a_mesh_that_misses_the_band_edges_eV": 0.82}}, {"height_ang": -13.72, "role": "the reference", "stands_at_eV": 0.0, "r2SCAN": {"without_the_guest": {"stacking": "hexagonal", "neighbours_ang": "4 Se at 2.657", "bader_charge_e": 0.83}, "neighbours_ang": "1 Se at 2.430, 3 Se at 2.437", "move_off_the_site_ang": 0.0, "bader_charge_e": 1.14, "moment_muB": 3.79, "gap_on_a_mesh_that_misses_the_band_edges_eV": 0.83}}], "clean_fault_r2SCAN": {"energy_mJ_per_m2": 1.8, "expansion_along_the_normal_ang": 0.001, "volume_for_each_site_ang3": 28.87}, "perfect_crystal_r2SCAN": {"space_group": "P6_3mc (186)", "unstrained_cell_to_which_the_indices_refer": {"a_ang": 4.34, "b_ang": 4.34, "c_ang": 7.078, "alpha": 90.0, "beta": 90.0, "gamma": 120.0}, "bulk_modulus_at_fixed_shape_and_sites_GPa": 51, "unstrained_gap_eV": 1.11}, "structures_r2SCAN": {"about": "The atoms are those nearest the guest, in Å from it, with z along the fault's normal.", "cell_ang": [[13.02, -7.517, 0.0], [0.0, 15.034, 0.0], [-2.17, -1.253, 28.314]], "at_a_height_of_0.44_ang": ["Fe 0.000 0.000 0.000", "Se 0.000 0.000 2.432", "Se -1.989 -1.149 -0.807", "Se 0.000 2.297 -0.807", "Se 1.989 -1.149 -0.807", "Cd 0.000 -2.510 3.503", "Cd -2.135 -1.233 -3.535", "Cd 0.000 2.465 -3.535", "Cd -2.174 1.256 3.503", "Cd 2.135 -1.233 -3.535", "Cd 2.174 1.256 3.503", "Cd 2.179 3.727 0.007", "Cd 4.317 0.023 0.007", "Cd 2.139 -3.750 0.007", "Cd -4.317 0.023 0.007", "Cd -2.178 3.727 0.007", "Cd -2.138 -3.751 0.007"], "at_the_reference": ["Fe 0.000 0.000 0.000", "Se 0.001 0.000 2.430", "Se 1.990 1.149 -0.812", "Se 0.000 -2.298 -0.812", "Se -1.990 1.149 -0.812", "Cd 2.174 1.254 3.506", "Cd 0.001 -2.510 3.507", "Cd -2.173 1.255 3.506", "Cd -4.316 -0.026 0.003", "Cd -2.136 3.751 0.003", "Cd 2.143 1.237 -3.538", "Cd 4.317 -0.026 0.003", "Cd -2.181 -3.726 0.003", "Cd 0.000 -2.474 -3.538", "Cd 2.136 3.752 0.003", "Cd 2.182 -3.726 0.003", "Cd -2.142 1.237 -3.539", "Se 0.000 0.000 -4.454"]}, "run_times": ["r²SCAN relaxation of the perfect crystal, in the DFT code (4 atoms): 20 s on 8 vCPUs (AMD EPYC).", "r²SCAN relaxation of a fault, with single points of it and of the perfect crystal, in the DFT code, 2 runs (16 to 28 atoms): 119 to 343 s each on 16 vCPUs (Intel Xeon).", "a search of a guest's sites and forms on the learned potential PET-MAD (192 atoms): 76 s on 16 vCPUs (Intel Xeon).", "r²SCAN runs of the wide cell without a guest, in the DFT code, 2 runs (192 atoms): 69 to 441 s each on 16 vCPUs (Intel Xeon).", "r²SCAN relaxation and single point of a guest at one site, in the DFT code, 5 runs (192 atoms): 1,380 to 3,250 s each on 16 vCPUs (AMD EPYC, Intel Xeon).", "HSE06 single points on r²SCAN's structures, in the DFT code (192 atoms): 214 s on one H100.", "PBEsol search for the perfect crystal's volume, in the DFT code (4 atoms): 10 s on 8 vCPUs (Intel Xeon).", "PBEsol single points on r²SCAN's structures, in the DFT code, 3 runs (192 atoms): 581 to 608 s each on 16 vCPUs (AMD EPYC 9755, Intel Xeon, Intel Xeon 6975P-C)."]}